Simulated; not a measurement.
{"property": "capture of carriers at a defect's level", "host": "crystalline InGaZnO₄, with Ga and Zn ordered in rows", "formula": "InGaZnO4", "space_group": "P2/m", "defect": "a vacancy of In next to an interstitial H", "symbol": "v_In–H_i", "level": "(0/-1)", "method": "Every value is calculated by DFT, and not measured, in a plane-wave PAW program. The cell has 168 sites, on r²SCAN's lattice. Each charge's start came from a search of many sites, shapes and spins in r²SCAN and HSE06, on an earlier build. HSE06 relaxed those starts. To find two states that a downhill path joins, one charge's structure is then given the other charge and relaxed. There is no spin–orbit coupling, dispersion term, vibrational entropy or narrowing of the gap by vibrations.", "no_result_in_HSE06": "When the lowest v_In–H_i(0) was given an electron, a carrier stayed spread over the cell as it relaxed. When the lowest v_In–H_i(-1) was given a hole, it relaxed to a state 1.29 eV above the lowest v_In–H_i(0). No two localised states with their level in the gap were obtained. So it has no curves, which doesn't show that the real defect lacks this level.", "run_times": ["HSE06 relaxation and search for lower electronic states in the DFT code, 4 runs (168 atoms): 24 to 57 s each on one H100."]}